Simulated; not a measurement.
{"material": "Fm-3m KCl(110) on C2/c Nb₂O₅(100)", "family": "junctions of semiconductors and insulators", "design": {"substrate": "Nb2O5", "film": "KCl", "fit": 1}, "method": "One abrupt interface between two stoichiometric slabs in vacuum, at 0 K, with the film strained to the substrate. Indices are on the axes of each space group's standard setting. Each crystal was relaxed beforehand in r²SCAN+rVV10 in VASP. The learned potential PET-MAD ranked its faces and endings, and with D3 chose the arrangement, and but for magnetic metals and some other magnets set the film's thinning and inner displacements and each slab's far face, which DFT holds as they are. r²SCAN+rVV10 in our DFT code (PAW, 480 eV, dipole correction) relaxed up to 6 Å on each side of the interface, and the same atoms of each slab alone, for up to three pairs of endings. The values are those of the pair with the highest work of separation less the cost of its two cuts, which is the potential's less what the bare slabs gain in DFT. Band edges are those of the unstrained bulk crystals in HSE06, plus any spin–orbit shift from r²SCAN in VASP, lined up by the atoms' potentials in each slab's middle, and followed to the interface along any field there.", "check_against_measurements": {"summary": "The valence offsets were compared with published measurements on 103 pairs, whatever face was measured, and the conduction offsets on 40, many of them derived from measured gaps. They were 0.91 and 0.93 eV off (root mean square). Half of the valence offsets were within 0.38 eV, but 19 missed by over 1 eV, and the worst by 3.9 eV. Sorted afterwards, those with a face that is said to be made neutral by a partly filled plane, or with a warning of a field, did no better than predicting no change, and those with a gap of over 6 eV were about 1.2 eV off. The work and the dipole are unchecked. About a fifth of the library was added after this comparison: most of its magnets, ordered alloys and semimetals, every crystal of over 24 atoms, and those with Pr, Nd or a noble gas.", "properties": {"valence offset": {"bar": "missed, with a mean error in a change of 0.92 eV, against a bar of 0.35 and 1.76 for predicting no change", "least_change_taken_as_resolved": "0.95 eV"}, "conduction offset": {"bar": "missed, with a mean error in a change of 0.70 eV, against a bar of 0.35 and 1.42 for predicting no change", "least_change_taken_as_resolved": "0.95 eV"}}}, "known_limit": "Our DFT code often warns that a k-mesh, which is shifted off Γ, lacks the crystal's symmetry. For 107 bulk crystals with that warning, the HSE06 gaps were within 0.1 eV of VASP's. Its effect on the slabs is untested.", "warnings": ["Nothing tests how far the two crystals would react in time, or whether this interface could be grown. Other faces, endings or oxygen contents can give very different values."], "caution": "Some of these results are doubtful; see the notes after them.", "substrate": {"formula": "Nb2O5", "space_group": "C2/c", "lattice_lengths_A": [12.77, 4.868, 5.545], "face": "(100)", "cells_in_the_ending": 1, "outer_planes_before_relaxing": "O₂, Nb₂ at 0.8 Å, O₂ at 1.2 Å, O₂ at 2.5 Å", "on_the_relaxed_bare_face": "each element's outermost atom lies at a depth of 0.0 Å for O and 0.8 Å for Nb", "hse06_gap_eV": 4.11, "r2scan_rvv10_gap_without_spin_orbit_coupling_eV": 3.09, "spin_orbit_coupling_included": true, "bare_ionisation_energy_eV": 8.79, "bare_electron_affinity_eV": 4.68}, "film": {"formula": "KCl", "space_group": "Fm-3m", "lattice_lengths_A": [6.24, 6.24, 6.24], "face": "(110)", "cells_in_the_ending": 1, "outer_planes_before_relaxing": "KCl, KCl at 2.2 Å", "on_the_relaxed_bare_face": "each element's outermost atom lies at a depth of 0.0 Å for Cl and 0.1 Å for K", "note": "The lattice lengths are the unstrained crystal's, and the bare levels the strained film's.", "hse06_gap_eV": 6.59, "r2scan_rvv10_gap_without_spin_orbit_coupling_eV": 5.81, "spin_orbit_coupling_included": false, "bare_ionisation_energy_eV": 7.16, "bare_electron_affinity_eV": 0.57}, "fit": "4 cells of KCl(110) on 4 of Nb₂O₅(100), with [1-1-2] along [011], in 108.0 Å² and 240 atoms; the film is strained by +2.2% and −4.1% in the plane and +1.3% along its normal", "values": {"valence_offset_eV": 0.04, "conduction_offset_eV": 2.52, "work_of_separation_J_per_m2": 0.5, "shortest_distance_across_A": 2.55, "interface_dipole_eV": -1.59, "alignment": "between types I and II, as the two valence edges are nearly level"}, "standard_errors": {}, "definitions": {"valence_offset_eV": "The film's valence edge less the substrate's.", "conduction_offset_eV": "The film's conduction edge less the substrate's.", "work_of_separation_J_per_m2": "The energy to part the interface into two relaxed slabs, with the film still strained.", "shortest_distance_across_A": "The shortest distance between an atom of the substrate and one of the film.", "interface_dipole_eV": "How far joining raises the film's levels against the substrate's, from where a common vacuum level puts them."}, "search": ["the learned potential PET-MAD, with D3's dispersion, relaxed 32 placings, and has a work of separation of 0.51 J/m² for this one", "Nb₂O₅ ends, before relaxing and in one cell of its face, in O₂, Nb₂ at 0.8 Å, O₂ at 1.2 Å, O₂ at 2.5 Å", "KCl ends, before relaxing and in one cell of its face, in KCl, KCl at 2.2 Å"], "other_endings": [], "bonding": "shortest distance across 2.55 Å (K–O, the film's atom first); contacts within 1.17 times their covalent radii and 0.7 Å of both atoms' shortest: K–O 6.5 per nm² at 2.55–2.97 Å, Cl–Nb 3.7 per nm² at 2.71–2.89 Å", "structure": {"cell_A": [[4.868, 5.545, 0.0], [-9.736, 11.089, 0.0], [0.0, 0.0, 51.2]], "symbols": "O O Nb Nb O O O O O O Nb Nb O O O O Nb Nb O O O O O O Nb Nb O O O O Nb Nb O O O O O O Nb Nb O O O O Nb Nb O O O O O O Nb Nb O O O O Nb Nb O O O O O O Nb Nb O O O O Nb Nb O O O O O O Nb Nb O O O O Nb Nb O O O O O O Nb Nb O O O O Nb Nb O O O O O O Nb Nb O O O O Nb Nb O O O O O O Nb Nb O O O O Nb Nb O O O O O O Nb Nb O O O O Nb Nb O O O O O O Nb Nb O O O O Nb Nb O O O O O O Nb Nb O O K Cl K Cl K Cl K Cl K Cl K Cl K Cl K Cl K Cl K Cl K Cl K Cl K Cl K Cl K Cl K Cl K Cl K Cl K Cl K Cl K Cl K Cl K Cl K Cl K Cl K Cl K Cl K Cl K Cl K Cl K Cl K Cl K Cl K Cl K Cl K Cl", "substrate_atoms": 168, "positions_from_the_learned_potential_A": [[-4.73, 10.67, 6.9], [-0.14, 7.89, 6.9], [-3.79, 9.08, 7.7], [-1.09, 6.31, 7.7], [-2.54, 7.67, 7.68], [-2.33, 10.44, 7.68], [-0.51, 6.41, 9.49], [-4.36, 9.19, 9.49], [-2.15, 8.32, 10.82], [-2.72, 11.09, 10.82], [-1.18, 6.86, 11.22], [-3.68, 9.64, 11.22], [-0.35, 10.52, 12.03], [-4.52, 7.74, 12.03], [-2.08, 6.69, 13.12], [-2.79, 9.46, 13.12], [-1.26, 10.35, 13.94], [-3.61, 7.58, 13.94], [-0.28, 8.89, 14.32], [-4.59, 6.12, 14.32], [-2.92, 8.04, 15.66], [-1.95, 10.82, 15.66], [-4.59, 9.97, 17.0], [-0.28, 7.2, 17.0], [-3.61, 8.51, 17.38], [-1.26, 5.74, 17.38], [-2.79, 6.63, 18.2], [-2.08, 9.4, 18.2], [-4.51, 8.35, 19.31], [-0.34, 5.59, 19.29], [-3.7, 6.47, 20.16], [-1.19, 9.22, 20.05], [-2.73, 10.52, 20.5], [-2.14, 7.76, 20.5], [-0.48, 9.68, 21.77], [-4.24, 6.91, 21.94], [-2.25, 5.78, 23.69], [-2.62, 8.59, 23.86], [-1.08, 9.77, 23.52], [-3.79, 7.04, 23.8], [-0.18, 8.21, 24.34], [-4.61, 11.03, 24.3], [-4.73, 16.21, 6.9], [-5.01, 7.89, 6.9], [-3.79, 14.63, 7.7], [-1.09, 11.86, 7.7], [-2.54, 13.21, 7.68], [-7.2, 10.44, 7.68], [-5.38, 6.41, 9.49], [-4.36, 14.73, 9.49], [-7.02, 8.32, 10.82], [-7.58, 11.09, 10.82], [-1.18, 12.41, 11.22], [-3.68, 15.18, 11.22], [-5.22, 10.52, 12.03], [-4.52, 13.29, 12.03], [-2.08, 12.23, 13.12], [-7.65, 9.46, 13.12], [-6.13, 10.35, 13.94], [-3.61, 13.12, 13.94], [-5.14, 8.89, 14.32], [-4.59, 11.66, 14.32], [-2.92, 13.59, 15.66], [-6.82, 10.82, 15.66], [-4.59, 15.52, 17.0], [-5.14, 7.2, 17.0], [-3.61, 14.06, 17.38], [-1.26, 11.28, 17.38], [-2.79, 12.18, 18.2], [-6.95, 9.4, 18.2], [-4.52, 13.89, 19.29], [-0.36, 11.13, 19.3], [-3.67, 11.98, 20.04], [-6.06, 9.23, 20.12], [-7.6, 10.52, 20.49], [-2.14, 13.3, 20.51], [-5.44, 9.71, 21.86], [-4.4, 12.5, 21.74], [-2.27, 11.33, 23.56], [-7.51, 8.61, 23.58], [-5.97, 9.91, 23.68], [-3.72, 12.64, 23.47], [-5.15, 8.22, 24.32], [-9.59, 10.98, 24.49], [0.14, 5.12, 6.9], [-5.01, 13.44, 6.9], [1.08, 3.54, 7.7], [-5.95, 11.86, 7.7], [-7.41, 13.21, 7.68], [2.54, 4.9, 7.68], [-5.38, 11.96, 9.49], [0.51, 3.64, 9.49], [-7.02, 13.87, 10.82], [2.15, 5.55, 10.82], [-6.05, 12.41, 11.22], [1.18, 4.09, 11.22], [-5.22, 16.06, 12.03], [0.35, 2.2, 12.03], [-6.95, 12.23, 13.12], [2.08, 3.91, 13.12], [3.61, 4.81, 13.94], [1.26, 2.03, 13.94], [-5.14, 14.43, 14.32], [0.28, 0.57, 14.32], [1.95, 2.5, 15.66], [2.92, 5.27, 15.66], [0.28, 4.43, 17.0], [-5.14, 12.75, 17.0], [1.26, 2.97, 17.38], [-6.13, 11.28, 17.38], [-7.65, 12.18, 18.2], [2.79, 3.86, 18.2], [0.34, 2.79, 19.28], [-5.22, 11.11, 19.28], [-8.55, 11.99, 20.06], [-6.05, 14.76, 20.14], [2.18, 5.0, 20.49], [-7.06, 13.31, 20.5], [-5.47, 15.16, 21.92], [0.35, 1.26, 21.77], [-7.18, 11.37, 23.57], [2.19, 2.91, 23.4], [-6.17, 15.15, 23.7], [0.9, 1.31, 23.55], [-5.03, 13.68, 24.4], [0.2, 5.43, 24.49], [0.14, 10.67, 6.9], [-0.14, 2.35, 6.9], [1.08, 9.08, 7.7], [3.78, 6.31, 7.7], [2.33, 7.67, 7.68], [-2.33, 4.9, 7.68], [-0.51, 0.87, 9.49], [0.51, 9.19, 9.49], [-2.15, 2.78, 10.82], [-2.72, 5.55, 10.82], [3.68, 6.86, 11.22], [1.18, 9.64, 11.22], [-0.35, 4.97, 12.03], [0.35, 7.74, 12.03], [2.79, 6.69, 13.12], [-2.79, 3.91, 13.12], [-1.26, 4.81, 13.94], [1.26, 7.58, 13.94], [-0.28, 3.34, 14.32], [0.28, 6.12, 14.32], [1.95, 8.04, 15.66], [-1.95, 5.27, 15.66], [0.28, 9.97, 17.0], [-0.28, 1.66, 17.0], [1.26, 8.51, 17.38], [3.61, 5.74, 17.38], [2.08, 6.63, 18.2], [-2.08, 3.86, 18.2], [0.35, 8.34, 19.29], [4.52, 5.55, 19.28], [1.19, 6.46, 20.14], [-1.18, 3.7, 20.07], [-2.71, 5.01, 20.5], [2.71, 7.79, 20.49], [-0.43, 4.23, 21.76], [0.61, 6.89, 21.9], [2.61, 5.74, 23.63], [-2.54, 3.06, 23.45], [-0.99, 4.37, 23.54], [1.27, 7.12, 23.69], [-0.18, 2.69, 24.32], [0.13, 10.9, 24.36], [-3.8, 15.15, 44.25], [-5.63, 10.3, 44.3], [-6.23, 12.38, 42.14], [0.46, 0.6, 42.13], [-3.8, 15.15, 39.88], [-5.63, 10.3, 39.88], [-6.24, 12.38, 37.64], [0.46, 0.6, 37.64], [-3.8, 15.15, 35.41], [-5.63, 10.3, 35.41], [-6.24, 12.38, 33.17], [0.46, 0.6, 33.17], [-3.8, 15.03, 30.89], [-5.67, 10.31, 30.96], [-6.34, 12.42, 28.57], [-9.27, 11.6, 28.86], [-4.08, 14.97, 26.56], [-6.18, 10.13, 26.6], [-0.15, 2.67, 44.25], [2.89, 3.37, 44.3], [2.29, 5.45, 42.14], [-0.76, 4.76, 42.13], [-0.15, 2.67, 39.88], [2.89, 3.37, 39.88], [2.28, 5.45, 37.64], [-0.76, 4.75, 37.64], [-0.15, 2.67, 35.41], [2.89, 3.37, 35.41], [2.28, 5.45, 33.17], [-0.76, 4.75, 33.17], [-0.15, 2.67, 30.98], [2.89, 3.36, 30.94], [2.31, 5.54, 28.76], [-0.7, 4.8, 28.85], [-0.04, 2.66, 26.86], [2.71, 3.71, 26.4], [-1.37, 6.83, 44.25], [1.68, 7.53, 44.3], [1.07, 9.61, 42.14], [-1.97, 8.91, 42.13], [-1.37, 6.83, 39.88], [1.67, 7.53, 39.88], [1.06, 9.61, 37.64], [-1.98, 8.91, 37.64], [-1.37, 6.83, 35.41], [1.67, 7.53, 35.41], [1.06, 9.61, 33.17], [-1.98, 8.91, 33.17], [-1.36, 6.89, 30.93], [1.69, 7.61, 30.94], [-3.71, 4.28, 28.43], [-1.76, 8.99, 28.74], [-0.85, 6.81, 26.53], [2.0, 7.5, 26.41], [-2.58, 10.99, 44.25], [-4.41, 6.14, 44.3], [-5.01, 8.22, 42.14], [-3.19, 13.07, 42.13], [-2.59, 10.99, 39.88], [-4.41, 6.14, 39.88], [-5.02, 8.22, 37.64], [-3.2, 13.07, 37.64], [-2.59, 10.99, 35.41], [-4.41, 6.14, 35.41], [-5.02, 8.22, 33.17], [-3.2, 13.07, 33.17], [-2.59, 10.94, 30.91], [-4.4, 6.16, 30.95], [-5.24, 8.18, 28.76], [-3.32, 12.8, 28.62], [-3.2, 10.16, 26.32], [-3.71, 6.9, 26.57]], "relaxed_positions_A": [[-4.73, 10.67, 6.9], [-0.14, 7.89, 6.9], [-3.79, 9.08, 7.7], [-1.09, 6.31, 7.7], [-2.54, 7.67, 7.68], [-2.33, 10.44, 7.68], [-0.51, 6.41, 9.49], [-4.36, 9.19, 9.49], [-2.15, 8.32, 10.82], [-2.72, 11.09, 10.82], [-1.18, 6.86, 11.22], [-3.68, 9.64, 11.22], [-0.35, 10.52, 12.03], [-4.52, 7.74, 12.03], [-2.08, 6.69, 13.12], [-2.79, 9.46, 13.12], [-1.26, 10.35, 13.94], [-3.61, 7.58, 13.94], [-0.28, 8.89, 14.32], [-4.59, 6.12, 14.32], [-2.92, 8.04, 15.66], [-1.95, 10.82, 15.66], [-4.59, 9.97, 17.0], [-0.28, 7.2, 17.0], [-3.61, 8.51, 17.38], [-1.26, 5.74, 17.38], [-2.79, 6.63, 18.2], [-2.08, 9.4, 18.2], [-4.51, 8.35, 19.31], [-0.34, 5.59, 19.28], [-3.7, 6.49, 20.18], [-1.18, 9.23, 20.05], [-2.73, 10.53, 20.5], [-2.14, 7.77, 20.49], [-0.48, 9.69, 21.77], [-4.23, 6.91, 21.95], [-2.26, 5.77, 23.68], [-2.62, 8.59, 23.9], [-1.1, 9.79, 23.53], [-3.8, 7.05, 23.84], [-0.17, 8.22, 24.33], [-4.6, 11.05, 24.3], [-4.73, 16.21, 6.9], [-5.01, 7.89, 6.9], [-3.79, 14.63, 7.7], [-1.09, 11.86, 7.7], [-2.54, 13.21, 7.68], [-7.2, 10.44, 7.68], [-5.38, 6.41, 9.49], [-4.36, 14.73, 9.49], [-7.02, 8.32, 10.82], [-7.58, 11.09, 10.82], [-1.18, 12.41, 11.22], [-3.68, 15.18, 11.22], [-5.22, 10.52, 12.03], [-4.52, 13.29, 12.03], [-2.08, 12.23, 13.12], [-7.65, 9.46, 13.12], [-6.13, 10.35, 13.94], [-3.61, 13.12, 13.94], [-5.14, 8.89, 14.32], [-4.59, 11.66, 14.32], [-2.92, 13.59, 15.66], [-6.82, 10.82, 15.66], [-4.59, 15.52, 17.0], [-5.14, 7.2, 17.0], [-3.61, 14.06, 17.38], [-1.26, 11.28, 17.38], [-2.79, 12.18, 18.2], [-6.95, 9.4, 18.2], [-4.52, 13.89, 19.29], [-0.36, 11.13, 19.3], [-3.68, 12.0, 20.05], [-6.05, 9.24, 20.13], [-7.6, 10.54, 20.49], [-2.14, 13.3, 20.51], [-5.43, 9.72, 21.85], [-4.42, 12.51, 21.73], [-2.28, 11.34, 23.5], [-7.5, 8.62, 23.56], [-5.97, 9.94, 23.68], [-3.72, 12.67, 23.46], [-5.16, 8.23, 24.31], [-9.58, 11.0, 24.49], [0.14, 5.12, 6.9], [-5.01, 13.44, 6.9], [1.08, 3.54, 7.7], [-5.95, 11.86, 7.7], [-7.41, 13.21, 7.68], [2.54, 4.9, 7.68], [-5.38, 11.96, 9.49], [0.51, 3.64, 9.49], [-7.02, 13.87, 10.82], [2.15, 5.55, 10.82], [-6.05, 12.41, 11.22], [1.18, 4.09, 11.22], [-5.22, 16.06, 12.03], [0.35, 2.2, 12.03], [-6.95, 12.23, 13.12], [2.08, 3.91, 13.12], [3.61, 4.81, 13.94], [1.26, 2.03, 13.94], [-5.14, 14.43, 14.32], [0.28, 0.57, 14.32], [1.95, 2.5, 15.66], [2.92, 5.27, 15.66], [0.28, 4.43, 17.0], [-5.14, 12.75, 17.0], [1.26, 2.97, 17.38], [-6.13, 11.28, 17.38], [-7.65, 12.18, 18.2], [2.79, 3.86, 18.2], [0.34, 2.79, 19.28], [-5.22, 11.11, 19.28], [-8.56, 12.01, 20.07], [-6.04, 14.78, 20.15], [2.18, 5.01, 20.49], [-7.07, 13.33, 20.5], [-5.46, 15.15, 21.92], [0.33, 1.27, 21.77], [-7.18, 11.38, 23.52], [2.19, 2.91, 23.4], [-6.19, 15.17, 23.71], [0.88, 1.33, 23.55], [-5.03, 13.71, 24.4], [0.21, 5.45, 24.46], [0.14, 10.67, 6.9], [-0.14, 2.35, 6.9], [1.08, 9.08, 7.7], [3.78, 6.31, 7.7], [2.33, 7.67, 7.68], [-2.33, 4.9, 7.68], [-0.51, 0.87, 9.49], [0.51, 9.19, 9.49], [-2.15, 2.78, 10.82], [-2.72, 5.55, 10.82], [3.68, 6.86, 11.22], [1.18, 9.64, 11.22], [-0.35, 4.97, 12.03], [0.35, 7.74, 12.03], [2.79, 6.69, 13.12], [-2.79, 3.91, 13.12], [-1.26, 4.81, 13.94], [1.26, 7.58, 13.94], [-0.28, 3.34, 14.32], [0.28, 6.12, 14.32], [1.95, 8.04, 15.66], [-1.95, 5.27, 15.66], [0.28, 9.97, 17.0], [-0.28, 1.66, 17.0], [1.26, 8.51, 17.38], [3.61, 5.74, 17.38], [2.08, 6.63, 18.2], [-2.08, 3.86, 18.2], [0.36, 8.34, 19.29], [4.52, 5.55, 19.28], [1.18, 6.47, 20.14], [-1.18, 3.71, 20.07], [-2.71, 5.01, 20.5], [2.71, 7.8, 20.49], [-0.41, 4.24, 21.75], [0.6, 6.9, 21.89], [2.61, 5.74, 23.6], [-2.52, 3.07, 23.4], [-0.98, 4.39, 23.53], [1.27, 7.16, 23.68], [-0.19, 2.71, 24.31], [0.1, 10.91, 24.38], [-3.8, 15.15, 44.25], [-5.62, 10.3, 44.3], [-6.23, 12.38, 42.14], [0.47, 0.6, 42.13], [-3.8, 15.15, 39.87], [-5.63, 10.3, 39.87], [-6.23, 12.38, 37.64], [0.46, 0.6, 37.64], [-3.8, 15.15, 35.41], [-5.63, 10.3, 35.41], [-6.23, 12.38, 33.17], [0.46, 0.6, 33.17], [-3.8, 15.04, 30.94], [-5.66, 10.31, 30.92], [-6.33, 12.4, 28.61], [-9.28, 11.59, 28.86], [-4.11, 14.97, 26.59], [-6.23, 10.15, 26.55], [-0.15, 2.67, 44.25], [2.9, 3.37, 44.3], [2.29, 5.45, 42.14], [-0.75, 4.76, 42.13], [-0.15, 2.67, 39.87], [2.89, 3.37, 39.87], [2.28, 5.45, 37.64], [-0.76, 4.75, 37.64], [-0.15, 2.67, 35.41], [2.89, 3.37, 35.41], [2.28, 5.45, 33.17], [-0.76, 4.75, 33.17], [-0.15, 2.67, 31.01], [2.89, 3.36, 30.9], [2.3, 5.56, 28.76], [-0.68, 4.79, 28.83], [-0.01, 2.64, 26.86], [2.69, 3.8, 26.33], [-1.36, 6.83, 44.25], [1.68, 7.53, 44.3], [1.08, 9.61, 42.14], [-1.97, 8.91, 42.13], [-1.37, 6.83, 39.87], [1.68, 7.53, 39.87], [1.07, 9.61, 37.64], [-1.97, 8.91, 37.64], [-1.37, 6.83, 35.41], [1.68, 7.53, 35.41], [1.07, 9.61, 33.17], [-1.97, 8.91, 33.17], [-1.35, 6.88, 30.95], [1.68, 7.62, 30.9], [-3.7, 4.28, 28.48], [-1.76, 8.98, 28.74], [-0.82, 6.84, 26.54], [2.03, 7.54, 26.35], [-2.58, 10.99, 44.25], [-4.41, 6.14, 44.3], [-5.01, 8.22, 42.14], [-3.19, 13.07, 42.13], [-2.58, 10.99, 39.87], [-4.41, 6.14, 39.87], [-5.02, 8.22, 37.64], [-3.19, 13.07, 37.64], [-2.58, 10.99, 35.41], [-4.41, 6.14, 35.41], [-5.02, 8.22, 33.17], [-3.19, 13.07, 33.17], [-2.58, 10.94, 30.94], [-4.4, 6.17, 30.92], [-5.23, 8.18, 28.75], [-3.31, 12.78, 28.59], [-3.22, 10.16, 26.35], [-3.67, 6.9, 26.54]], "largest_force_eV_per_A": 0.054}, "notes_on_the_results": {"warnings": ["Alone, the slab of Nb₂O₅ has states deep in its gap, as a face that isn't fully reconstructed does. Its bare levels, the dipole and the work may therefore be far from a real surface's, and so may the line-up where the crystals hardly bond."]}, "run_times": ["structure search with the learned potential PET-MAD and D3 (240 atoms): 658 s on 16 vCPUs (AMD EPYC).", "r²SCAN+rVV10 potentials and edges of a bulk crystal in our DFT code, 2 runs (2 to 14 atoms): 8 s each on 16 vCPUs (AMD EPYC, Intel Xeon).", "HSE06 band edges of a bulk crystal in our DFT code, 2 runs (2 to 14 atoms): 7 to 19 s each on 16 vCPUs (AMD EPYC, Intel Xeon).", "r²SCAN+rVV10 relaxation of a slab in our DFT code, 3 runs (72 to 240 atoms): 44 to 1,311 s each on 16 vCPUs (Intel Xeon).", "r²SCAN+rVV10 single point of a slab in our DFT code, 3 runs (72 to 240 atoms): 92 to 453 s each on 16 vCPUs (Intel Xeon)."]}